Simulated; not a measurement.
{"property": "local vibrational modes of a defect", "host": "wurtzite GaN", "formula": "GaN", "defect": "F on a site of N paired with a vacancy of Ga", "symbol": "F_N–v_Ga", "charge": "0", "space_group_of_the_host": "P6_3mc", "series": ["Local modes of F on a site of N paired with another defect, in wurtzite GaN", "Local modes of F_N–v_Ga in wurtzite GaN, by charge", "Local modes of F_N–v_Ga(0) across hosts"], "method": "Every value is calculated by DFT, and not measured, in the plane-wave PAW program VASP 6.6.1, and is in the meta-GGA r²SCAN unless it's under another method's name. The cell has 72 sites, on the lattice of r²SCAN in our DFT code, with one mean-value k-point, a cutoff of 500 eV and the PAW files F_GW_new, Ga_d_GW and N_GW_new. Each run began with a rough one in PBEsol. The form and spin that it starts from were the lowest at this charge in HSE06, in a search of many sites, shapes and spins in our DFT code, on an earlier build, in which this charge is stable for some Fermi levels. That leaves out states whose carrier spreads into the host's bands. Such a search misses a lower form in about 4% of cases. r²SCAN relaxed that start, and moved the light atom (F#1) by ±0.02 Å along three axes. The other force constants began as the perfect supercell's in r²SCAN, with guessed springs for new bonds. Those that a local mode needs were then calculated, by further moves along it, until at least 95% of it lay along calculated moves. That analysis is by our own code. To compare methods, the screened hybrid HSE06 and the GGAs PBEsol and RPBE were each set to relax the defect in that cell, and to move one light atom there along its stiffest axis. All keep that one lattice. Each method's own would change its values. There is no dispersion term, spin–orbit coupling, temperature or zero-point expansion of the lattice.", "lab_check": "For modes of heavier atoms, r²SCAN passed a check against 45 measured lines in semiconductors, with none in an oxide. It found no mode for one. Its harmonic values of the rest were 2.0% off on average and 9% at worst, and its changes between defects in one host were 8% off, with the right sign in 269 of the 270 that were over 3%. HSE06 was about 2% off, and PBEsol and RPBE 3 to 4% too low. Over both H and heavier atoms, 45 isotope shifts were 4.6% off. Most of the measured lines were read in abstracts, reviews and tables, and no mode in a gap of the host's bands was among them.", "known_error": "In 95 defects in oxides, nitrides and other crystals with wide gaps, a cell of about twice this size changed local modes by 0.5% on average and 2.6% at most, but for one that relaxed otherwise. A 2×2×2 k-mesh changed those of about 120 defects by 0.2% on average and 3% at most. Harder PAW files at 950 eV changed 115 defects' modes by 0.5% on average and 7% at most. Moving every atom changed three defects' by at most 0.2%. A mode near a band's edge can count as local in one cell and not in another, and one can be missed if it's weakly localised, above all in a gap, or if it lies mostly on a displaced neighbour. Under 1,000 cm⁻¹ HSE06's values, which come from its forces, are now and then rough. ", "definitions": "A local mode here lies outside the perfect crystal's phonon bands (over 1% above their top, or in a gap and 2.5% clear of them), and has at least 30% of its kinetic energy on the light atoms and their neighbours. The defect's other atoms may have modes of their own, which are given apart, and only where they were calculated and lie over 2% above the bands. The point group is that of the atoms within about 3 Å of the defect, to 0.05 Å. Modes that it makes degenerate are given as one, at their mean, since the cell's shape and its k-points can split them, and can lower the point group too. Wavenumbers are harmonic unless they're called anharmonic, and are for each element's commonest isotope. Whether a mode shows in infrared absorption or Raman scattering isn't calculated. A light atom's force constants and own wavenumbers are with every other atom held, along its three principal axes, and aren't lines of a spectrum. Its quartiles are those of the wavenumbers among which its kinetic energy along that axis is shared once all atoms move. Inside the host's bands these are rough, since they rest mostly on the perfect crystal's force constants, and are no sharp lines. A small v is a vacancy.", "notes": ["RPBE has no values, as by our test it relaxed to another structure, or put the unpaired electrons elsewhere."], "structure_in_r²SCAN": {"shape": "One F lies on a 4-fold site of N, with 3 Ga at 2.06 to 2.11 Å. A 4-fold site of Ga is empty, 2.19 Å from the F.", "point_group": "C1, but within 0.15 Å of Cs", "atoms_Å": {"F#1": "0.000 0.000 0.000", "Ga#2": "-1.534 1.130 0.788", "Ga#3": "0.192 -1.896 0.793", "Ga#4": "0.214 0.127 -2.097", "N#5": "3.570 0.012 0.010"}, "largest_force_left_eV/Å": 0.008}, "electrons_in_r²SCAN": {"net_spin_μB": 1, "moments_in_the_atoms'_spheres_μB": {"N#5": 0.56}, "least_gap_within_one_spin_at_the_k_point_eV": 0.37, "energies_of_other_net_spins_above_it_unrelaxed_eV": {"3 μB": 2.73}}, "top_of_the_host's_phonon_bands_in_r²SCAN": "742 cm⁻¹, from the force constants of a perfect cell of 156 sites. Those lack the long-range field of the longest longitudinal optical waves, which may lie higher, or in a gap. Without that field a gap among the optical bands can also close, and a mode in it then isn't listed.", "local_modes": "In r²SCAN none was found about F#1, whose motion is shared among the host's own modes, or only weakly localised.", "light_atoms_in_r²SCAN": [{"atom": "F#1", "neighbours_Å": {"Ga#2": 2.062, "Ga#3": 2.064, "Ga#4": 2.112}, "principal_axes": [{"axis": "0.48 -0.88 0.01", "force_constant_eV/Å²": 6.53, "own_wavenumber_cm⁻¹": 306, "quartiles_cm⁻¹": [290, 310, 310]}, {"axis": "-0.40 -0.21 0.89", "force_constant_eV/Å²": 5.59, "own_wavenumber_cm⁻¹": 283, "quartiles_cm⁻¹": [260, 280, 290]}, {"axis": "0.79 0.43 0.45", "force_constant_eV/Å²": 3.79, "own_wavenumber_cm⁻¹": 233, "quartiles_cm⁻¹": [190, 230, 250]}]}], "own_wavenumber_of_F#1_along_its_stiffest_axis": {"by_method_cm⁻¹": {"r²SCAN": 306, "HSE06": 297, "PBEsol": 290}, "methods'_range_as_%_of_their_mean": 5.3}, "bonds_by_method_Å": {"mean from F#1 to Ga#2, Ga#3 and Ga#4": {"r²SCAN": 2.079, "HSE06": 2.088, "PBEsol": 2.089}}, "host_crystal": {"primitive_cell_Å": ["3.1839 0.0000 0.0000", "-1.5920 2.7574 0.0000", "0.0000 0.0000 5.1846"], "supercell_matrices": {"72 sites": [[-2, 1, 1], [2, -1, 1], [3, 3, 1]]}}, "run_times": ["r²SCAN relaxation, force constants and local modes, in VASP, in the small cell (71 atoms): 2,312 s on 16 vCPUs (Intel Xeon).", "HSE06 relaxation and displacements, in VASP, in the small cell (71 atoms): 3,340 s on 32 vCPUs (Intel Xeon).", "PBEsol relaxation and displacements, in VASP, in the small cell (71 atoms): 1,178 s on 16 vCPUs (AMD EPYC).", "RPBE relaxation and displacements, in VASP, in the small cell (71 atoms): 1,489 s on 16 vCPUs (AMD EPYC).", "r²SCAN single point at another spin, in VASP, in the small cell (71 atoms): 224 s on 16 vCPUs (AMD EPYC)."]}